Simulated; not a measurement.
{"formula": "Ag11In9", "space_group": "P2/m", "property": "orbital make-up of the electronic states", "method": {"name": "r²SCAN, with Löwdin's projections of the states", "program": "our DFT code", "known_error": "In our tests on 61 crystals, our DFT code and VASP agreed within 0.05 eV on a centre and 1 point on a share nine times in ten, but another choice of orbitals often changes a share by 10 to 60% of itself, and typically moves a centre by 0.1 eV, or by 0.3 for an early metal's d and 0.7 for a metal's p."}, "notes": ["Our DFT code projects the states on free atoms' orbitals, made orthogonal by Löwdin's method, and our own script averages over energy, so counts and shares are approximate.", "A shell's centre is the mean energy of the middle 80% of its filled states, over all its element's atoms, and its marks are the means around their 10% and 90% points. Its count includes its share of the bonds, so a formally empty shell has one too.", "Energies are from the Fermi level, and states are counted down to −12 eV, or −17 for In 5s and In 5p. A shell may have gaps between its marks, so its centre is a mean and needn't be a level. Weight in a distant band can pull a mark far out, and the centre too.", "Densities of states are of both spins, and are converged to about 5%, except beside narrow peaks and in dips. Those at the Fermi level are averaged over about 0.1 eV, so beside a steep edge they take in its tail.", "The rest of the states lies in shells that aren't named, such as most elements' outer s, or in no orbital, as between the atoms. Most metals' empty p shells aren't projected on, so their neighbours' counts and shares take in part of that weight.", "These states are calculated without spin–orbit coupling, which would split In 5p."], "values": {"filled_shells": {"Ag 4d": {"electrons_per_atom": 9.8, "centre_eV": -5.35, "lower_mark_eV": -6.4, "upper_mark_eV": -4.2}, "In 5s": {"electrons_per_atom": 1.3, "centre_eV": -5.61, "lower_mark_eV": -8.3, "upper_mark_eV": -1.4}, "In 5p": {"electrons_per_atom": 2.2, "centre_eV": -3.24, "lower_mark_eV": -7.0, "upper_mark_eV": -0.6}}, "states_at_the_fermi_level_per_eV_per_atom": 0.26, "mean_states_per_eV_per_atom_in_ranges_from_the_fermi_level": {"−1.5 to 0 eV": 0.32, "−0.3 to 0 eV": 0.26, "0 to 0.3 eV": 0.26, "0 to 1.5 eV": 0.29}, "shares_at_the_fermi_level_percent": {"In 5p": 59, "In 5s": 18, "Ag 4d": 10, "the rest": 13}, "states_at_the_fermi_level_per_eV_per_atom_of_its_element": {"Ag 4d": 0.044, "In 5s": 0.1, "In 5p": 0.34}}, "structure": {"cell": {"a": 7.906, "b": 4.654, "c": 11.268, "beta": 90.71}, "sites": [["Ag", "1a", 0, 0, 0], ["Ag", "1c", 0, 0, 0.5], ["Ag", "1e", 0.5, 0.5, 0], ["Ag", "2m", 0.0256, 0, 0.7561], ["Ag", "2m", 0.337, 0, 0.6093], ["Ag", "2n", 0.16, 0.5, 0.89], ["Ag", "2n", 0.4796, 0.5, 0.7466], ["In", "1h", 0.5, 0.5, 0.5], ["In", "2m", 0.3051, 0, 0.3366], ["In", "2m", 0.3661, 0, 0.8852], ["In", "2n", 0.1199, 0.5, 0.6194], ["In", "2n", 0.1908, 0.5, 0.1501]], "relaxed_in": "r²SCAN", "starting_structure": "a guess, made by putting other elements into another crystal's structure, and relaxing or resizing it with learned potentials"}, "ground_state": {"method": "r²SCAN", "program": "our DFT code", "energy_above_hull_meV_per_atom": 8, "magnetic_order": "none"}, "notes_on_the_results": {"notes": ["Within 1.5 eV of the Fermi level the density of states, per eV and atom and averaged over about 0.1 eV, is highest (0.38) at −1.10 eV. Within 1.5 eV of the Fermi level it is lowest (0.25) at +0.30 eV."]}, "run_times": {"this_property": ["Our DFT code, r²SCAN single point with density of states (20 atoms, 160 k-points, 756-point k-mesh for the density of states): 2.9 min on 16 vCPUs (Intel Xeon)."]}}